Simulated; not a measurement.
{"film": "amorphous In–W oxide (In:W = 14:1)", "defect": "an oxygen vacancy", "series": "Oxygen vacancies in amorphous In–W oxide (In:W = 14:1), from site to site", "method": "Plane-wave PAW DFT in our DFT code, at the one k-point (¼, ¼, ¼) and at the film's own fixed lattice. r²SCAN found the structures, with the middle of a smooth cutoff at 330 eV in the searches and then at 540 eV. HSE06, DD-PBE0 and HISS are single points at those structures, at 510 eV. DD-PBE0 has 1/ε∞ = 0.24 of exact exchange, by the film's calculated ε∞, and HISS is a double range-separated hybrid. An even number of electrons was relaxed without spin, and then tested for a lower magnetic state in r²SCAN, but in the hybrids' single points only at saddles with a narrow gap, and where W has about a fifth or more of r²SCAN's highest filled level. \"HSE06, relaxed\" is no single point, but has each structure converged again in HSE06. At each charge DFT relaxed starting structures about the site, and for a full shell that stayed there a learned potential proposed more. The lowest form at the site was taken, which needn't be the lowest in the cell. Where hops were searched, it then settled, step by step, into any lower minimum that it reaches with its electrons kept, either over less than 0.2 eV or, if that minimum is no hop away, by a way no higher than its lowest hop. Values are for the settled form unless they say otherwise. No search was made for single electrons on one or two W ions, which r²SCAN may not hold. A vacancy lies at that O site of the perfect film which is left over when all O are matched to those by the least movement, so it can move while trapped electrons stay on some of the same metals. An ionised one often settles at another site, and its main level then includes that move. Annealing, which wasn't done, would let an ionised one find lower sites and the glass close up further about it, and so raise its levels. Where no other start held two electrons, some moved metals or an O by 1 to 3 Å to make room for them, and how fast such a form arises is unknown. A hop moves an O or H by over 1.5 Å to another site, or changes what an H is bonded to. It keeps any trapped electrons at every minimum and saddle on its way, and in r²SCAN has a barrier back of at least 0.15 eV. Its barrier is r²SCAN's highest saddle over the start, with no zero-point energy or correction for images. Where it has several, those within 0.1 eV of that one were tested too, and some lower ones, as where its prefactor is large. Its rate adds the waiting time over any of them that lengthens the wait by a quarter or more in some method. An untested one may still be the slowest. A rate is along that one way, and counts no time in any minimum but the start. A hop's end may fall further. A single hop may be undone, so these aren't the activation energies of diffusion. Climbing-image nudged elastic bands (NEBs) ran towards the likeliest neighbouring minima. A saddle was sought at each hump, and any that converged was relaxed down both sides, until saddles, or NEBs with no hump, joined the two ends, or a few rounds had run. The lowest hops found are given, with each sort of end in turn. Rates are from harmonic transition-state theory with quantum modes and no thermal expansion, times Skodje and Truhlar's tunnelling factor for a parabolic barrier. A prefactor is one saddle's rate divided by exp(−barrier/kT), so it includes the zero-point energy, which the barrier leaves out. Every method's rate has r²SCAN's prefactor, in which any other mode within 15 cm⁻¹ of zero counts as 15. The modes are the whole cell's, at the lower cutoff. Structures and charges are r²SCAN's. A metal counts as bonded to O and to H within 2.65 and 2.45 Å for In and 2.55 and 2.25 Å for W. A bond to O is broken or made if it passes that by 0.15 Å on both sides. Coordinates are in Å from the O, the vacant site, the H or the middle of two H.", "film's_making": "The film is modelled by 6 cubic and periodic cells of 156 atoms, with no surface and no hydrogen of their own. They're fully oxidised (In at +3, W at +6), so no cation dopes them, and they have no carriers. A learned potential cooled each from a melt, at 30 K/ps from 1,900 to 700 K, at no pressure. Its cations began mixed at random, and cells so small can't show whether they would separate. 1 more of this film's cells was dropped for beginning to crystallise. r²SCAN relaxed the cells to zero pressure, though a cube keeps a shear stress, mostly of 1 to 2 GPa, and aged them: it put a vacancy (neutral, and +2) or a proton at each O, or a hydride beside each metal atom, relaxed, undid that and relaxed again, and kept forms that were over 0.04 eV lower with no O–O or metal–metal bond. A wider search can still find lower ones. A sputtered or ALD film isn't made so, and its structure may differ.", "known_errors": "A random sample of defects was repeated, across some tens of amorphous oxides of In or Sn with various other cations. At the same structures, 55 r²SCAN barriers differed in VASP by 0.04 eV (root mean square; 5% of their mean). Against the RPA at the same structures, 227 barriers differed by 14% of their mean in r²SCAN, 8% in HSE06, 7% in DD-PBE0 and 18% in HISS (root mean squares). On average r²SCAN's were 7% lower, and HISS's 7% higher. The following tests are of the same methods in amorphous In–Ga–Zn oxides, and not in this film. At 34 sites r²SCAN's search was repeated with twice the effort and another seed. Of their 50 lowest barriers, 37 stayed within 0.05 eV. The rest moved by a median of 24%, and three several-fold, mostly as the defect began in another form. At the full cutoff and with opposite finite differences, 12 hops' r²SCAN prefactors moved by 0.08 of a decade (root mean square; 20%), but the harmonic approximation itself wasn't tested. Converged again in cells eight times as large, in r²SCAN at the lower cutoff, 61 barriers moved by 0.10 eV (root mean square; 12% of their mean), and most where the defect rearranges the film widely. Nine more had saddles whose filled level lay over r²SCAN's conduction edge or within 0.3 eV of it, and at least four of those ionised. Even with their electrons kept at the defect, the nine fell by 25% on average (17% in HSE06 at those structures), and two by over 75%. ", "lab_check": "Nothing that this method gives for defects in this film has been checked against measurements. Against six measured amorphous oxides with Sn or Mg, HSE06's gaps were on average 31% too narrow, and HISS's and DD-PBE0's 12 and 15% off (root mean squares). What follows is of the same method in oxides of In, Ga and Zn alone. We found no measured barrier or rate that is known to be this defect's, so these values are unchecked. Models of films' anneals and transistors' drift that were built on like calculations have missed their tests against measurements.", "cell": {"atoms": "In56 W4 O96", "side_Å": 12.61, "film's_density_g/cm³": 7.04}, "site": "cell 5, site 113 (In3W), an O that was chosen at random, apart from its cell's others", "charges": [{"charge": "+2", "start": {"vacant_O_site_in_the_perfect_film,_which_isn't_the_chosen_one": {"its_metals_(and_how_many_O_each_has)": "In at 2.01 Å (6 O), In at 2.13 Å (6 O), In at 2.18 Å (6 O)", "Bader_charge_e": -1.24, "electron's_potential_energy_over_the_mean_at_O_eV": 0.5}}, "search": "28 relaxations at neighbouring places, 78 NEBs and 84 saddles", "hops": [{"hop": "the vacancy moves", "found_by": "the search from cell 5, site 91 (In4), which reached this same start", "saddles_on_the_way": 1, "film's_change": {"furthest_move": "O by 2.29 Å", "move_over_0.5_Å": "9 O and 2 In", "bonds_broken": "8 In–O", "bonds_made": "7 In–O"}, "saddle": {"its_unstable_mode_moves_most": "O", "moving_O's_metals": "In at 2.03 Å (5 O), In at 2.11 Å (5 O), In at 2.11 Å (5 O)", "atoms_within_3.5_Å_of_the_moving_O_xyz": "O 0.00 0.00 0.00; In 0.21 -1.96 -0.47; In -0.35 1.02 -1.81; In 1.30 1.19 1.17; O 0.05 2.65 0.11; O -2.29 1.19 -0.86; O -0.17 -1.00 -2.60; In -1.87 1.98 1.06; O 0.78 -0.01 2.83; O 2.20 -1.84 0.63; O 2.32 1.68 -1.94; O -0.57 -3.31 0.89", "imaginary_wavenumber_cm⁻¹": 37}, "end": {"metals_about_the_emptied_site": "In4"}, "end_over_the_start_eV": {"r²SCAN": 0.7, "HSE06": 0.49, "DD-PBE0": 0.51, "HISS": 0.28, "HSE06, relaxed": 0.57}, "barrier_eV": {"r²SCAN": 0.99, "HSE06": 0.82, "DD-PBE0": 0.84, "HISS": 0.7}, "barrier's_range_across_methods": {"eV": 0.29, "percent_of_their_mean": 34}, "zero-point_change_eV": 0.05, "rates": {"100 °C": {"prefactor_THz": 0.71, "log10_of_the_rate_per_second": {"r²SCAN": -1.5, "HSE06": 0.7, "DD-PBE0": 0.5, "HISS": 2.3}, "range_in_decades": 3.9}, "250 °C": {"prefactor_THz": 0.89, "log10_of_the_rate_per_second": {"r²SCAN": 2.4, "HSE06": 4.0, "DD-PBE0": 3.8, "HISS": 5.2}, "range_in_decades": 2.7}, "400 °C": {"prefactor_THz": 0.97, "log10_of_the_rate_per_second": {"r²SCAN": 4.6, "HSE06": 5.8, "DD-PBE0": 5.7, "HISS": 6.7}, "range_in_decades": 2.1}}, "notes": ["At the saddle, a run in relaxed HSE06 failed."]}, {"hop": "the vacancy moves", "found_by": "the search from cell 5, site 91 (In4), which reached this same start", "saddles_on_the_way": 1, "film's_change": {"furthest_move": "O by 1.87 Å", "move_over_0.5_Å": "10 O", "bonds_broken": "3 In–O and 1 W–O", "bonds_made": "5 In–O"}, "saddle": {"its_unstable_mode_moves_most": "O", "moving_O's_metals": "In at 1.98 Å (5 O), In at 2.06 Å (6 O)", "atoms_within_3.5_Å_of_the_moving_O_xyz": "O 0.00 0.00 0.00; In -0.58 1.44 -1.23; In 0.56 -0.34 1.95; O 2.41 -0.61 0.92; In 2.48 0.34 -0.97; O -0.06 -2.36 -1.63; O -1.10 -2.24 1.62; O 1.37 1.76 -2.18; O -0.34 3.11 -0.04; O -2.87 -1.27 -0.59; O -0.91 0.38 -3.07; O -1.44 -0.17 2.91; In -2.74 -0.92 1.52; O 0.51 1.81 2.72; In -0.34 -3.29 0.13; In -1.84 -1.36 -2.41", "imaginary_wavenumber_cm⁻¹": 120}, "end": {"metals_about_the_emptied_site": "In4W"}, "end_over_the_start_eV": {"r²SCAN": 0.71, "HSE06": 0.67, "DD-PBE0": 0.68, "HISS": 0.66}, "barrier_eV": {"r²SCAN": 1.03, "HSE06": 0.87, "DD-PBE0": 0.89, "HISS": 0.75, "HSE06, relaxed": 1.01}, "barrier's_range_across_methods": {"eV": 0.28, "percent_of_their_mean": 31}, "zero-point_change_eV": 0.04, "rates": {"100 °C": {"prefactor_THz": 2.4, "log10_of_the_rate_per_second": {"r²SCAN": -1.5, "HSE06": 0.6, "DD-PBE0": 0.4, "HISS": 2.3, "HSE06, relaxed": -1.2}, "range_in_decades": 3.8}, "250 °C": {"prefactor_THz": 3.1, "log10_of_the_rate_per_second": {"r²SCAN": 2.6, "HSE06": 4.1, "DD-PBE0": 3.9, "HISS": 5.3, "HSE06, relaxed": 2.8}, "range_in_decades": 2.7}, "400 °C": {"prefactor_THz": 3.5, "log10_of_the_rate_per_second": {"r²SCAN": 4.8, "HSE06": 6.0, "DD-PBE0": 5.9, "HISS": 6.9, "HSE06, relaxed": 5.0}, "range_in_decades": 2.1}}, "notes": ["At the end, relaxing in HSE06 led to another structure, with a move of 0.6 Å, so that has no value."]}, {"hop": "the vacancy moves", "saddles_on_the_way": 2, "film's_change": {"furthest_move": "O by 3.45 Å", "move_over_0.5_Å": "13 O and 3 In", "bonds_broken": "12 In–O", "bonds_made": "14 In–O"}, "saddle": {"its_unstable_mode_moves_most": "O", "moving_O's_metals": "In at 1.99 Å (5 O), In at 2.11 Å (6 O)", "atoms_within_3.5_Å_of_the_moving_O_xyz": "O 0.00 0.00 0.00; In 0.07 0.22 1.98; In 1.71 1.05 -0.66; In -1.35 -2.19 0.70; O -2.14 -0.42 1.63; O 0.29 1.77 -2.16; In -1.54 2.22 -1.02; O 2.38 -0.83 -1.43; O 1.13 2.62 0.80; O -0.04 -2.88 -0.83; O 0.13 -1.98 2.39; O -3.02 0.71 -0.70; O -2.18 2.39 1.08", "imaginary_wavenumber_cm⁻¹": 75}, "end": {"metals_about_the_emptied_site": "In4"}, "end_over_the_start_eV": {"r²SCAN": 0.47, "HSE06": 0.58, "DD-PBE0": 0.57, "HISS": 0.7, "HSE06, relaxed": 0.69}, "barrier_eV": {"r²SCAN": 1.25, "HSE06": 1.37, "DD-PBE0": 1.36, "HISS": 1.59, "HSE06, relaxed": 1.41}, "barrier's_range_across_methods": {"eV": 0.34, "percent_of_their_mean": 24}, "zero-point_change_eV": -0.04, "other_saddles_that_slow_it": [{"over_r²SCAN's_highest_eV": {"r²SCAN": -0.02, "HSE06": 0.15, "DD-PBE0": 0.13, "HISS": 0.31}, "imaginary_wavenumber_cm⁻¹": 28, "zero-point_change_eV": -0.1, "prefactor_THz": {"100 °C": 120.0, "250 °C": 77.0, "400 °C": 64.0}}], "rates": {"100 °C": {"prefactor_THz": 22.0, "log10_of_the_rate_per_second": {"r²SCAN": -3.5, "HSE06": -6.4, "DD-PBE0": -6.1, "HISS": -11.5, "HSE06, relaxed": -6.9}, "range_in_decades": 8.0}, "250 °C": {"prefactor_THz": 18.0, "log10_of_the_rate_per_second": {"r²SCAN": 1.2, "HSE06": -0.8, "DD-PBE0": -0.6, "HISS": -4.4, "HSE06, relaxed": -1.2}, "range_in_decades": 5.5}, "400 °C": {"prefactor_THz": 16.0, "log10_of_the_rate_per_second": {"r²SCAN": 3.8, "HSE06": 2.3, "DD-PBE0": 2.5, "HISS": -0.4, "HSE06, relaxed": 2.0}, "range_in_decades": 4.2}}, "notes": ["Its rates count the other saddle given too, while the barrier and the prefactor beside them are those of r²SCAN's highest alone. A height over it is from single points at both saddles, as the search left them, with spin tested only at a narrow gap. Relaxed HSE06 takes HSE06's."]}, {"hop": "the vacancy moves", "saddles_on_the_way": 1, "film's_change": {"furthest_move": "O by 2.77 Å", "move_over_0.5_Å": "7 O and 3 In", "bonds_broken": "9 In–O and 1 W–O", "bonds_made": "10 In–O"}, "saddle": {"its_unstable_mode_moves_most": "O", "moving_O's_metals": "In at 1.98 Å (4 O), In at 2.02 Å (5 O), In at 2.21 Å (6 O)", "atoms_within_3.5_Å_of_the_moving_O_xyz": "O 0.00 0.00 0.00; In 1.03 1.31 -1.07; In -0.27 -0.18 1.99; In -0.46 -1.75 -1.28; O -0.14 -2.58 0.69; O -1.10 -0.14 -2.59; O -1.17 1.86 1.93; O 1.44 -1.80 -2.18; O -0.17 3.00 -1.12; O -2.59 -1.85 -0.83; In -2.72 0.71 -1.75; O -2.24 -0.90 2.32; O -3.07 1.60 0.01", "imaginary_wavenumber_cm⁻¹": 39}, "end": {"metals_about_the_emptied_site": "In2W"}, "end_over_the_start_eV": {"r²SCAN": 1.22, "HSE06": 1.18, "DD-PBE0": 1.19, "HISS": 1.24, "HSE06, relaxed": 1.27}, "barrier_eV": {"r²SCAN": 1.43, "HSE06": 1.37, "DD-PBE0": 1.37, "HISS": 1.4, "HSE06, relaxed": 1.5}, "barrier's_range_across_methods": {"eV": 0.13, "percent_of_their_mean": 9}, "zero-point_change_eV": 0.02, "rates": {"100 °C": {"prefactor_THz": 4.1, "log10_of_the_rate_per_second": {"r²SCAN": -6.8, "HSE06": -5.9, "DD-PBE0": -6.0, "HISS": -6.3, "HSE06, relaxed": -7.6}, "range_in_decades": 1.7}, "250 °C": {"prefactor_THz": 4.7, "log10_of_the_rate_per_second": {"r²SCAN": -1.1, "HSE06": -0.5, "DD-PBE0": -0.6, "HISS": -0.8, "HSE06, relaxed": -1.8}, "range_in_decades": 1.2}, "400 °C": {"prefactor_THz": 5.0, "log10_of_the_rate_per_second": {"r²SCAN": 2.0, "HSE06": 2.5, "DD-PBE0": 2.4, "HISS": 2.2, "HSE06, relaxed": 1.5}, "range_in_decades": 1.0}}}, {"hop": "the vacancy moves", "saddles_on_the_way": 3, "film's_change": {"furthest_move": "O by 1.88 Å", "move_over_0.5_Å": "8 O and 4 In", "bonds_broken": "11 In–O", "bonds_made": "10 In–O"}, "saddle": {"its_unstable_mode_moves_most": "O", "moving_O's_metals": "In at 1.98 Å (4 O), In at 2.01 Å (5 O), In at 2.22 Å (6 O)", "atoms_within_3.5_Å_of_the_moving_O_xyz": "O 0.00 0.00 0.00; In 0.91 1.32 -1.15; In -0.37 -0.18 1.97; In -0.51 -1.73 -1.30; O -0.23 -2.55 0.66; O -1.07 -0.06 -2.57; O -1.29 1.86 1.97; O 1.38 -1.79 -2.22; O -0.29 3.01 -1.15; O -2.66 -1.74 -0.90; In -2.76 0.69 -1.77; O -2.34 -0.89 2.27; O 2.99 1.45 -0.93", "imaginary_wavenumber_cm⁻¹": 57}, "end": {"metals_about_the_emptied_site": "In4"}, "end_over_the_start_eV": {"r²SCAN": 0.79, "HSE06": 0.55, "DD-PBE0": 0.58, "HISS": 0.31, "HSE06, relaxed": 0.65}, "barrier_eV": {"r²SCAN": 1.46, "HSE06": 1.44, "DD-PBE0": 1.45, "HISS": 1.5}, "barrier's_range_across_methods": {"eV": 0.06, "percent_of_their_mean": 4}, "zero-point_change_eV": 0.01, "other_saddles_that_slow_it": [{"over_r²SCAN's_highest_eV": {"r²SCAN": -0.03, "HSE06": -0.07, "DD-PBE0": -0.07, "HISS": -0.1}, "imaginary_wavenumber_cm⁻¹": 39, "zero-point_change_eV": 0.02, "prefactor_THz": {"100 °C": 4.1, "250 °C": 4.7, "400 °C": 5.0}}], "rates": {"100 °C": {"prefactor_THz": 14.0, "log10_of_the_rate_per_second": {"r²SCAN": -7.0, "HSE06": -6.5, "DD-PBE0": -6.5, "HISS": -7.2}, "range_in_decades": 0.7}, "250 °C": {"prefactor_THz": 15.0, "log10_of_the_rate_per_second": {"r²SCAN": -1.4, "HSE06": -0.9, "DD-PBE0": -1.0, "HISS": -1.4}, "range_in_decades": 0.5}, "400 °C": {"prefactor_THz": 16.0, "log10_of_the_rate_per_second": {"r²SCAN": 1.8, "HSE06": 2.1, "DD-PBE0": 2.1, "HISS": 1.8}, "range_in_decades": 0.3}}, "notes": ["At the saddle, relaxing in HSE06 led to another structure, with a move of 0.6 Å, so that has no value.", "Its rates count the other saddle given too, while the barrier and the prefactor beside them are those of r²SCAN's highest alone. A height over it is from single points at both saddles, as the search left them, with spin tested only at a narrow gap."]}]}], "note_on_the_runs": "A run of rough relaxations has up to four, with the time of all and the steps of the longest.", "run_times": ["rough r²SCAN relaxations of a search, in our DFT code, 9 runs (155 atoms): 429 to 953 s each on 4 vCPUs (AMD EPYC, Intel Xeon).", "rough r²SCAN bands, with their saddles and descents, in our DFT code, 93 runs (155 atoms): 158 to 4,351 s each on 4 vCPUs (AMD EPYC, Intel Xeon).", "r²SCAN saddle search and single point, in our DFT code, 6 runs (155 atoms): 490 to 1,729 s each on 8 vCPUs (Intel Xeon).", "single points in HSE06, DD-PBE0, HISS, with the search for lower states, in our DFT code, 12 runs (155 atoms): 41 to 70 s each on one H100.", "HSE06 saddle search and single point, in our DFT code, 5 runs (155 atoms): 46 to 62 s each on one H100.", "r²SCAN relaxation and single point, in our DFT code, 6 runs (155 atoms): 239 to 1,220 s each on 8 vCPUs (AMD EPYC, Intel Xeon).", "HSE06 relaxation and single point, in our DFT code, 6 runs (155 atoms): 22 to 28 s each on one H100.", "the whole cell's rough r²SCAN force constants, by finite differences, in our DFT code, 9 runs (155 atoms): 149 to 221 s each on one H100.", "single points in r²SCAN, HSE06, DD-PBE0, HISS, with the search for lower states, in our DFT code, 4 runs (155 atoms): 52 to 65 s each on one H100."]}